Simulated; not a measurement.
{"material": "Pmmn TaNi₃(100) on C2/m HgCdO₂(11-1)", "family": "metals on semiconductors and insulators", "design": {"substrate": "HgCdO2", "film": "TaNi3", "fit": 1}, "method": "One abrupt interface between two stoichiometric slabs in vacuum, at 0 K, with the film strained to the substrate. Indices are on the axes of each space group's standard setting. Each crystal was relaxed beforehand in r²SCAN+rVV10 in VASP. The learned potential PET-MAD ranked its faces and endings, and with D3 chose the arrangement, and but for magnetic metals and some other magnets set the film's thinning and inner displacements and each slab's far face, which DFT holds as they are. r²SCAN+rVV10 in our DFT code (PAW, 480 eV, dipole correction) relaxed up to 6 Å on each side of the interface, and the same atoms of each slab alone, for up to three pairs of endings. The values are those of the pair with the highest work of separation less the cost of its two cuts, which is the potential's less what the bare slabs gain in DFT. Band edges are those of the unstrained bulk crystals in HSE06, plus any spin–orbit shift from r²SCAN in VASP, lined up by the atoms' potentials in each slab's middle, and followed to the interface along any field there.", "check_against_measurements": {"summary": "The barriers were compared with published measurements on 249 pairs, whatever face was measured and with a pair's two barriers related by its measured gap, and were 0.45 eV off for electrons and 0.53 for holes (root mean square), with the largest misses on wide gaps. Their differences between two substrates under one metal beat predicting none, though for electrons only narrowly without the gaps of over 5 eV, but those between two metals on one substrate didn't: they were 0.44 eV off against 0.38, though 70% of those measured at 0.2 eV or more had the right sign. The works were compared with those of 62 pairs, mostly from liquid drops on ceramics or glass and then raised by 28% (the median by which the solid metals' calculated surface energies exceed their liquids' measured surface tensions), and were 0.76 J/m² too high on average, most of all on nitrides, SiC and diamond, and their differences were worse than predicting none (1.04 against 0.54 J/m²). The dipole is unchecked. Where two metals' barriers were calculated to differ by 0.65 eV or more, the measured difference was typically a third of that, so a ranking of metals is the calculation's, and may not hold in real contacts. The 25 electron barriers that were calculated at 0.6 eV or less, with 1.5 eV or more for holes, were 0.5 eV too low on average. About a fifth of the library was added after this comparison: most of its magnets, ordered alloys and semimetals, every crystal of over 24 atoms, and those with Pr, Nd or a noble gas. Eleven electron barriers with those metals, seven of them Cr's, were then 0.77 eV off, or 0.43 without Cr on BN, which was 2.2 eV too low. Three more were stopped unfinished.", "properties": {"electron barrier": {"bar": "missed, with an error in a change of substrate of 0.63 eV, against a bar of 0.40 and 1.31 for predicting no change", "least_change_taken_as_resolved": "0.65 eV"}, "hole barrier": {"bar": "missed, with an error in a change of substrate of 0.80 eV, against a bar of 0.40 and 1.71 for predicting no change", "least_change_taken_as_resolved": "0.8 eV"}}, "failed": {"a barrier's change between two metals on one substrate": "an error of 0.44 eV, against a bar of 0.40 and 0.38 for predicting no change", "work of separation": "an error in a change of 1.04 J/m², against a bar of 0.45 and 0.54 for predicting no change"}}, "known_limit": "Against measurements of liquid metals on crystals with a gap, this method's works of separation did worse than predicting no change. They are those of ideal, clean faces, and can be many times the measured ones, above all on diamond, SiC and nitrides. Our DFT code often warns that a k-mesh, which is shifted off Γ, lacks the crystal's symmetry. For 107 bulk crystals with that warning, the HSE06 gaps were within 0.1 eV of VASP's. Its effect on the slabs is untested.", "warnings": ["Nothing tests how far the two crystals would react in time, or whether this interface could be grown. Other faces, endings or oxygen contents can give very different values."], "caution": "Some of these results are doubtful; see the notes after them.", "substrate": {"formula": "HgCdO2", "space_group": "C2/m", "lattice_lengths_A": [6.019, 3.463, 6.466], "face": "(11-1)", "cells_in_the_ending": 1, "outer_planes_before_relaxing": "O, HgCd at 0.6 Å, O at 1.1 Å, O at 2.8 Å", "on_the_relaxed_bare_face": "each element's outermost atom lies at a depth of 0.0 Å for O, 0.4 Å for Hg and 0.5 Å for Cd", "hse06_gap_eV": 1.85, "r2scan_rvv10_gap_without_spin_orbit_coupling_eV": 0.79, "spin_orbit_coupling_included": true, "bare_ionisation_energy_eV": 6.23, "bare_electron_affinity_eV": 4.38}, "film": {"formula": "TaNi3", "space_group": "Pmmn", "lattice_lengths_A": [4.198, 5.043, 4.493], "face": "(100)", "cells_in_the_ending": 1, "outer_planes_before_relaxing": "TaNi₃, TaNi₃ at 2.1 Å", "on_the_relaxed_bare_face": "each element's outermost atom lies at a depth of 0.0 Å for Ni and 0.1 Å for Ta", "note": "The lattice lengths are the unstrained crystal's, and the bare levels the strained film's.", "bare_work_function_eV": 4.99}, "fit": "2 cells of TaNi₃(100) on 2 of HgCdO₂(11-1), with [011] along [112], in 46.1 Å² and 112 atoms; the film is strained by +4.8% and −3.0% in the plane and −0.8% along its normal", "values": {"electron_barrier_eV": -0.11, "hole_barrier_eV": 1.96, "work_of_separation_J_per_m2": 3.12, "shortest_distance_across_A": 1.82, "interface_dipole_eV": 0.72}, "standard_errors": {"electron_barrier_eV": 0.2, "hole_barrier_eV": 0.2, "interface_dipole_eV": 0.2}, "definitions": {"electron_barrier_eV": "The substrate's conduction edge less the Fermi level.", "hole_barrier_eV": "The Fermi level less the substrate's valence edge.", "work_of_separation_J_per_m2": "The energy to part the interface into two relaxed slabs, with the film still strained.", "shortest_distance_across_A": "The shortest distance between an atom of the substrate and one of the film.", "interface_dipole_eV": "How far joining raises the film's levels against the substrate's, from where a common vacuum level puts them.", "standard_errors": "Rough allowances for tied endings, a field in a slab, charge in r²SCAN's bands or a semimetal's gap on the k-mesh. They aren't statistical, and leave out the method's own error."}, "search": ["the learned potential PET-MAD, with D3's dispersion, relaxed 32 placings, and has a work of separation of 3.00 J/m² for this one", "HgCdO₂ ends, before relaxing and in one cell of its face, in O, HgCd at 0.6 Å, O at 1.1 Å, O at 2.8 Å", "TaNi₃ ends, before relaxing and in one cell of its face, in TaNi₃, TaNi₃ at 2.1 Å"], "other_endings": [], "bonding": "shortest distance across 1.82 Å (Ni–O, the film's atom first); contacts within 1.17 times their covalent radii and 0.7 Å of both atoms' shortest: Ni–O 4.3 per nm² at 1.82–1.94 Å, Ta–O 6.5 per nm² at 1.87–2.00 Å, Ni–Hg 10.9 per nm² at 2.52–2.98 Å, Ni–Cd 2.2 per nm² at 3.10 Å", "structure": {"cell_A": [[-0.345, 6.635, 0.0], [-6.944, 0.0, 0.0], [0.0, 0.0, 48.0]], "symbols": "O Hg Cd O O Hg Cd O O Hg Cd O O Hg Cd O O Hg Cd O O Hg Cd O O Hg Cd O O Hg Cd O O Hg Cd O O Hg Cd O O Hg Cd O O Hg Cd O O Hg Cd O O Hg Cd O O Hg Cd O O Hg Cd O Ta Ni Ni Ni Ta Ni Ni Ni Ta Ni Ni Ni Ta Ni Ni Ni Ta Ni Ni Ni Ta Ni Ni Ni Ta Ni Ni Ni Ta Ni Ni Ni Ta Ni Ni Ni Ta Ni Ni Ni Ta Ni Ni Ni Ta Ni Ni Ni", "substrate_atoms": 64, "positions_from_the_learned_potential_A": [[-1.63, 5.25, 7.32], [-1.43, 0.54, 7.69], [-3.35, 3.95, 7.81], [-1.59, 2.47, 8.12], [-3.34, 4.14, 10.09], [-3.52, 6.04, 10.56], [-1.61, 2.71, 10.48], [-3.35, 1.31, 11.02], [-1.61, 3.07, 12.76], [-1.78, 4.97, 13.32], [-3.34, 1.65, 13.32], [-1.61, 0.24, 13.89], [-3.34, 2.07, 15.59], [-3.51, 3.97, 16.15], [-1.6, 0.66, 16.15], [-3.68, 5.88, 16.72], [-1.59, 1.08, 18.42], [-1.76, 2.98, 18.99], [-3.67, 6.3, 18.99], [-1.93, 4.88, 19.55], [-3.32, 0.08, 21.26], [-3.49, 1.99, 21.82], [-1.93, 5.3, 21.82], [-3.66, 3.89, 22.38], [-1.96, 5.64, 24.17], [-1.82, 0.88, 24.73], [-3.68, 4.23, 24.57], [-2.0, 2.81, 25.19], [-3.77, 4.92, 27.84], [-3.86, 0.83, 27.9], [-1.89, 3.28, 27.3], [-0.29, 1.91, 28.3], [-5.1, 5.25, 7.32], [-4.9, 0.54, 7.69], [-6.82, 3.95, 7.81], [-5.07, 2.47, 8.12], [-6.82, 4.14, 10.09], [-6.99, 6.04, 10.56], [-5.08, 2.71, 10.48], [-6.82, 1.31, 11.02], [-5.08, 3.07, 12.76], [-5.25, 4.97, 13.32], [-6.82, 1.65, 13.32], [-5.08, 0.24, 13.89], [-6.81, 2.07, 15.59], [-6.98, 3.97, 16.15], [-5.07, 0.66, 16.15], [-7.15, 5.88, 16.72], [-5.06, 1.08, 18.42], [-5.23, 2.98, 18.99], [-7.14, 6.3, 18.99], [-5.4, 4.88, 19.55], [-6.79, 0.08, 21.26], [-6.96, 1.99, 21.82], [-5.4, 5.3, 21.82], [-7.13, 3.89, 22.38], [-5.35, 5.69, 24.15], [-5.13, 0.92, 24.78], [-7.11, 4.26, 24.59], [-5.3, 2.84, 25.31], [-7.11, 4.51, 26.78], [-6.83, 5.9, 28.33], [-5.46, 3.21, 27.49], [-2.91, 3.09, 29.3], [-6.48, 5.62, 40.61], [-4.73, 3.88, 40.68], [-5.45, 1.46, 40.66], [-0.28, 3.08, 40.66], [-6.96, 1.58, 38.64], [-1.73, 3.35, 38.62], [-4.38, 2.44, 38.62], [-6.18, 4.11, 38.62], [-6.48, 5.62, 36.54], [-4.78, 3.83, 36.55], [-5.4, 1.44, 36.55], [-0.3, 3.1, 36.55], [-6.96, 1.56, 34.47], [-1.69, 3.38, 34.49], [-4.42, 2.45, 34.48], [-6.17, 4.09, 34.48], [-6.49, 5.61, 32.47], [-4.71, 3.87, 32.31], [-5.39, 1.43, 32.36], [-0.24, 3.11, 32.42], [-6.92, 1.59, 30.11], [-1.65, 3.27, 30.59], [-4.42, 2.35, 30.3], [-6.15, 4.16, 30.38], [-2.83, 2.3, 40.61], [-1.09, 0.57, 40.68], [-2.16, 4.78, 40.66], [-3.93, 6.4, 40.66], [-3.66, 4.9, 38.64], [-5.03, 0.03, 38.62], [-1.08, 5.76, 38.62], [-2.54, 0.79, 38.62], [-2.84, 2.31, 36.54], [-1.14, 0.51, 36.55], [-2.1, 4.75, 36.55], [-3.95, 6.42, 36.55], [-3.67, 4.88, 34.45], [-4.98, 0.07, 34.47], [-1.1, 5.77, 34.48], [-2.55, 0.76, 34.48], [-2.86, 2.27, 32.5], [-1.12, 0.56, 32.38], [-2.14, 4.75, 32.44], [-3.95, 6.38, 32.36], [-3.65, 4.88, 29.71], [-5.4, 6.58, 30.41], [-1.14, 5.74, 30.49], [-2.6, 0.71, 30.39]], "relaxed_positions_A": [[-1.63, 5.25, 7.32], [-1.43, 0.54, 7.69], [-3.35, 3.95, 7.81], [-1.59, 2.47, 8.12], [-3.34, 4.14, 10.09], [-3.52, 6.04, 10.56], [-1.61, 2.71, 10.48], [-3.35, 1.31, 11.02], [-1.61, 3.07, 12.76], [-1.78, 4.97, 13.32], [-3.34, 1.65, 13.32], [-1.61, 0.24, 13.89], [-3.34, 2.07, 15.59], [-3.51, 3.97, 16.15], [-1.6, 0.66, 16.15], [-3.68, 5.88, 16.72], [-1.59, 1.08, 18.42], [-1.76, 2.98, 18.99], [-3.67, 6.3, 18.99], [-1.93, 4.88, 19.55], [-3.32, 0.08, 21.26], [-3.49, 1.99, 21.82], [-1.93, 5.3, 21.82], [-3.66, 3.89, 22.38], [-1.96, 5.67, 24.14], [-1.8, 0.92, 24.71], [-3.67, 4.28, 24.59], [-1.97, 2.86, 25.16], [-3.75, 4.97, 27.89], [-3.8, 0.83, 27.81], [-1.89, 3.26, 27.31], [-0.25, 1.9, 28.27], [-5.1, 5.25, 7.32], [-4.9, 0.54, 7.69], [-6.82, 3.95, 7.81], [-5.07, 2.47, 8.12], [-6.82, 4.14, 10.09], [-6.99, 6.04, 10.56], [-5.08, 2.71, 10.48], [-6.82, 1.31, 11.02], [-5.08, 3.07, 12.76], [-5.25, 4.97, 13.32], [-6.82, 1.65, 13.32], [-5.08, 0.24, 13.89], [-6.81, 2.07, 15.59], [-6.98, 3.97, 16.15], [-5.07, 0.66, 16.15], [-7.15, 5.88, 16.72], [-5.06, 1.08, 18.42], [-5.23, 2.98, 18.99], [-7.14, 6.3, 18.99], [-5.4, 4.88, 19.55], [-6.79, 0.08, 21.26], [-6.96, 1.99, 21.82], [-5.4, 5.3, 21.82], [-7.13, 3.89, 22.38], [-5.35, 5.72, 24.12], [-5.13, 0.96, 24.77], [-7.1, 4.3, 24.61], [-5.3, 2.9, 25.29], [-7.14, 4.55, 26.79], [-6.75, 5.92, 28.33], [-5.43, 3.23, 27.5], [-2.95, 3.07, 29.26], [-6.48, 5.63, 40.6], [-4.73, 3.89, 40.68], [-5.45, 1.47, 40.65], [-0.28, 3.09, 40.65], [-6.96, 1.59, 38.64], [-1.73, 3.35, 38.61], [-4.37, 2.45, 38.61], [-6.18, 4.12, 38.61], [-6.48, 5.63, 36.53], [-4.78, 3.84, 36.54], [-5.4, 1.44, 36.54], [-0.3, 3.11, 36.54], [-6.98, 1.57, 34.45], [-1.7, 3.38, 34.48], [-4.42, 2.44, 34.47], [-6.18, 4.09, 34.47], [-6.48, 5.62, 32.45], [-4.72, 3.84, 32.32], [-5.41, 1.44, 32.37], [-0.26, 3.11, 32.41], [-6.93, 1.6, 30.1], [-1.69, 3.27, 30.57], [-4.41, 2.33, 30.3], [-6.16, 4.14, 30.37], [-2.83, 2.31, 40.6], [-1.09, 0.57, 40.68], [-2.16, 4.78, 40.65], [-3.93, 6.41, 40.65], [-3.66, 4.91, 38.64], [-5.03, 0.04, 38.61], [-1.08, 5.77, 38.61], [-2.54, 0.8, 38.61], [-2.84, 2.31, 36.53], [-1.14, 0.52, 36.54], [-2.1, 4.76, 36.54], [-3.94, 6.43, 36.54], [-3.69, 4.88, 34.44], [-5.01, 0.06, 34.47], [-1.09, 5.76, 34.47], [-2.55, 0.75, 34.48], [-2.85, 2.27, 32.51], [-1.13, 0.54, 32.38], [-2.16, 4.75, 32.42], [-3.97, 6.37, 32.36], [-3.68, 4.86, 29.77], [-5.38, 6.61, 30.39], [-1.11, 5.72, 30.47], [-2.59, 0.71, 30.4]], "largest_force_eV_per_A": 0.022}, "notes_on_the_results": {"warnings": ["The Fermi level has reached r²SCAN's own conduction band, whose carriers hold it back, so the barriers are less sure. The edges are read just behind the relaxed atoms.", "A negative barrier's size isn't reliable, since the edges were corrected after the charge had settled, and the k-mesh misses the band's extremum. It means that there is little or no barrier, and that the other is about the gap.", "The joined cell has rearranged, moving an atom of O in HgCdO₂ by 1.8 Å, and another search could end elsewhere.", "The crystals have begun to react or mix, and the values include that. These atoms have lost at least half of their shortest bonds to their own crystal, and are bonded to the other: 2 Hg of HgCdO₂ (from O to Ni), 1 O of HgCdO₂ (from Hg to Ta) and 1 O of HgCdO₂ (from Hg to Ni)."]}, "run_times": ["structure search with the learned potential PET-MAD and D3 (112 atoms): 233 s on 16 vCPUs (AMD EPYC).", "r²SCAN+rVV10 potentials and edges of a bulk crystal in our DFT code (4 atoms): 4 s on 16 vCPUs (AMD EPYC).", "HSE06 band edges of a bulk crystal in our DFT code (4 atoms): 6 s on 16 vCPUs (AMD EPYC).", "r²SCAN+rVV10 relaxation of a slab in our DFT code, 3 runs (48 to 112 atoms): 69 to 523 s each on 16 vCPUs (AMD EPYC).", "r²SCAN+rVV10 single point of a slab in our DFT code (112 atoms): 628 s on 60 vCPUs (AMD EPYC).", "r²SCAN+rVV10 single point of a slab in our DFT code, 2 runs (48 to 64 atoms): 109 to 111 s each on 16 vCPUs (AMD EPYC)."]}